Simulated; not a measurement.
{"material": "Cmcm NbB(001) on R3c ZnSnO₃(11-20)", "family": "metals on semiconductors and insulators", "design": {"substrate": "ZnSnO3", "film": "NbB", "fit": 1}, "method": "One abrupt interface between two stoichiometric slabs in vacuum, at 0 K, with the film strained to the substrate. Indices are on the axes of each space group's standard setting. Each crystal was relaxed beforehand in r²SCAN+rVV10 in VASP. The learned potential PET-MAD ranked its faces and endings, and with D3 chose the arrangement, and but for magnetic metals and some other magnets set the film's thinning and inner displacements and each slab's far face, which DFT holds as they are. r²SCAN+rVV10 in our DFT code (PAW, 480 eV, dipole correction) relaxed up to 6 Å on each side of the interface, and the same atoms of each slab alone, for up to three pairs of endings. The values are those of the pair with the highest work of separation less the cost of its two cuts, which is the potential's less what the bare slabs gain in DFT. Band edges are those of the unstrained bulk crystals in HSE06, plus any spin–orbit shift from r²SCAN in VASP, lined up by the atoms' potentials in each slab's middle, and followed to the interface along any field there.", "check_against_measurements": {"summary": "The barriers were compared with published measurements on 249 pairs, whatever face was measured and with a pair's two barriers related by its measured gap, and were 0.45 eV off for electrons and 0.53 for holes (root mean square), with the largest misses on wide gaps. Their differences between two substrates under one metal beat predicting none, though for electrons only narrowly without the gaps of over 5 eV, but those between two metals on one substrate didn't: they were 0.44 eV off against 0.38, though 70% of those measured at 0.2 eV or more had the right sign. The works were compared with those of 62 pairs, mostly from liquid drops on ceramics or glass and then raised by 28% (the median by which the solid metals' calculated surface energies exceed their liquids' measured surface tensions), and were 0.76 J/m² too high on average, most of all on nitrides, SiC and diamond, and their differences were worse than predicting none (1.04 against 0.54 J/m²). The dipole is unchecked. Where two metals' barriers were calculated to differ by 0.65 eV or more, the measured difference was typically a third of that, so a ranking of metals is the calculation's, and may not hold in real contacts. The 25 electron barriers that were calculated at 0.6 eV or less, with 1.5 eV or more for holes, were 0.5 eV too low on average. About a fifth of the library was added after this comparison: most of its magnets, ordered alloys and semimetals, every crystal of over 24 atoms, and those with Pr, Nd or a noble gas. Eleven electron barriers with those metals, seven of them Cr's, were then 0.77 eV off, or 0.43 without Cr on BN, which was 2.2 eV too low. Three more were stopped unfinished.", "properties": {"electron barrier": {"bar": "missed, with an error in a change of substrate of 0.63 eV, against a bar of 0.40 and 1.31 for predicting no change", "least_change_taken_as_resolved": "0.65 eV"}, "hole barrier": {"bar": "missed, with an error in a change of substrate of 0.80 eV, against a bar of 0.40 and 1.71 for predicting no change", "least_change_taken_as_resolved": "0.8 eV"}}, "failed": {"a barrier's change between two metals on one substrate": "an error of 0.44 eV, against a bar of 0.40 and 0.38 for predicting no change", "work of separation": "an error in a change of 1.04 J/m², against a bar of 0.45 and 0.54 for predicting no change"}}, "known_limit": "Against measurements of liquid metals on crystals with a gap, this method's works of separation did worse than predicting no change. They are those of ideal, clean faces, and can be many times the measured ones, above all on diamond, SiC and nitrides. Our DFT code often warns that a k-mesh, which is shifted off Γ, lacks the crystal's symmetry. For 107 bulk crystals with that warning, the HSE06 gaps were within 0.1 eV of VASP's. Its effect on the slabs is untested.", "warnings": ["Nothing tests how far the two crystals would react in time, or whether this interface could be grown. Other faces, endings or oxygen contents can give very different values."], "caution": "Some of these results are doubtful; see the notes after them.", "substrate": {"formula": "ZnSnO3", "space_group": "R3c", "lattice_lengths_A": [5.268, 5.268, 13.991], "face": "(11-20)", "cells_in_the_ending": 1, "outer_planes_before_relaxing": "O₃, Zn₂Sn₂ at 1.0 Å, O₃ at 1.9 Å, O₃ at 2.8 Å", "on_the_relaxed_bare_face": "each element's outermost atom lies at a depth of 0.0 Å for O, 0.9 Å for Zn and 1.1 Å for Sn", "hse06_gap_eV": 3.15, "r2scan_rvv10_gap_without_spin_orbit_coupling_eV": 1.97, "spin_orbit_coupling_included": true, "bare_ionisation_energy_eV": 8.79, "bare_electron_affinity_eV": 5.64}, "film": {"formula": "NbB", "space_group": "Cmcm", "lattice_lengths_A": [3.292, 8.725, 3.164], "face": "(001)", "cells_in_the_ending": 1, "outer_planes_before_relaxing": "NbB, NbB at 1.6 Å", "on_the_relaxed_bare_face": "each element's outermost atom lies at a depth of 0.0 Å for Nb and 0.1 Å for B", "note": "The lattice lengths are the unstrained crystal's, and the bare levels the strained film's.", "bare_work_function_eV": 3.48}, "fit": "6 cells of NbB(001) on 2 of ZnSnO₃(11-20), with [1-10] along [1-100], in 85.1 Å² and 236 atoms; the film is strained by +1.9% and −3.1% in the plane and +0.4% along its normal", "values": {"electron_barrier_eV": -0.02, "hole_barrier_eV": 3.16, "work_of_separation_J_per_m2": 3.02, "shortest_distance_across_A": 1.4, "interface_dipole_eV": -2.15}, "standard_errors": {"electron_barrier_eV": 0.2, "hole_barrier_eV": 0.2, "interface_dipole_eV": 0.2}, "definitions": {"electron_barrier_eV": "The substrate's conduction edge less the Fermi level.", "hole_barrier_eV": "The Fermi level less the substrate's valence edge.", "work_of_separation_J_per_m2": "The energy to part the interface into two relaxed slabs, with the film still strained.", "shortest_distance_across_A": "The shortest distance between an atom of the substrate and one of the film.", "interface_dipole_eV": "How far joining raises the film's levels against the substrate's, from where a common vacuum level puts them.", "standard_errors": "Rough allowances for tied endings, a field in a slab, charge in r²SCAN's bands or a semimetal's gap on the k-mesh. They aren't statistical, and leave out the method's own error."}, "search": ["the learned potential PET-MAD, with D3's dispersion, relaxed 32 placings, and has a work of separation of 3.22 J/m² for this one", "ZnSnO₃ ends, before relaxing and in one cell of its face, in O₃, Zn₂Sn₂ at 1.0 Å, O₃ at 1.9 Å, O₃ at 2.8 Å", "NbB ends, before relaxing and in one cell of its face, in NbB, NbB at 1.6 Å"], "other_endings": [], "bonding": "shortest distance across 1.40 Å (B–O, the film's atom first); contacts within 1.17 times their covalent radii and 0.7 Å of both atoms' shortest: B–O 1.2 per nm² at 1.40 Å, Nb–O 8.2 per nm² at 1.83–2.28 Å", "structure": {"cell_A": [[-4.984, 7.642, 0.0], [-6.152, -7.642, 0.0], [0.0, 0.0, 44.8]], "symbols": "O O O Zn Zn Sn Sn O O O O O O Zn Zn Sn Sn O O O O O O Zn Zn Sn Sn O O O O O O Zn Zn Sn Sn O O O O O O Zn Zn Sn Sn O O O O O O Zn Zn Sn Sn O O O O O O Zn Zn Sn Sn O O O O O O Zn Zn Sn Sn O O O O O O Zn Zn Sn Sn O O O O O O Zn Zn Sn Sn O O O O O O Zn Zn Sn Sn O O O O O O Zn Zn Sn Sn O O O O O O Zn Zn Sn Sn O O O O O O Zn Zn Sn Sn O O O Nb B Nb B Nb B Nb B Nb B Nb B Nb B Nb B Nb B Nb B Nb B Nb B Nb B Nb B Nb B Nb B Nb B Nb B Nb B Nb B Nb B Nb B Nb B Nb B Nb B Nb B Nb B Nb B Nb B Nb B Nb B Nb B Nb B Nb B Nb B Nb B Nb B Nb B Nb B Nb B Nb B Nb B Nb B Nb B Nb B Nb B Nb B Nb B", "substrate_atoms": 140, "positions_from_the_learned_potential_A": [[-7.38, -2.75, 6.89], [-4.9, 2.05, 7.2], [-9.09, -0.21, 7.26], [-5.47, 0.1, 7.9], [-6.3, -3.98, 7.77], [-3.16, 1.66, 8.09], [-8.8, -2.08, 8.01], [-2.99, 3.58, 8.71], [-4.6, 5.89, 8.7], [-1.39, 0.98, 8.88], [-4.17, 0.93, 9.7], [-7.96, -1.76, 9.82], [-6.45, -4.09, 9.82], [-8.61, -3.8, 10.61], [-8.31, -0.02, 10.66], [-6.05, -2.17, 10.53], [-6.39, -5.97, 10.6], [-6.19, -0.27, 11.33], [-2.11, 2.05, 11.43], [-3.89, 4.78, 11.62], [-7.26, -2.86, 12.19], [-4.9, 2.05, 12.39], [-8.96, -0.26, 12.48], [-5.57, -0.0, 13.23], [-5.86, -3.82, 13.23], [-3.02, 1.66, 13.23], [-8.88, -2.16, 13.23], [-3.1, 3.56, 13.98], [-4.61, 5.88, 14.08], [-1.4, 0.96, 14.27], [-4.19, 0.96, 14.83], [-7.98, -1.77, 15.02], [-6.47, -4.08, 15.11], [-2.49, 3.82, 15.87], [-8.35, -0.0, 15.87], [-6.09, -2.16, 15.87], [-6.38, -5.98, 15.87], [-6.17, -0.26, 16.62], [-2.12, 2.05, 16.71], [-3.9, 4.78, 16.9], [-7.26, -2.86, 17.46], [-4.9, 2.05, 17.66], [-8.96, -0.26, 17.75], [-5.57, -0.0, 18.5], [-5.86, -3.82, 18.5], [-3.02, 1.66, 18.5], [-8.88, -2.16, 18.5], [-3.1, 3.56, 19.25], [-4.61, 5.88, 19.34], [-1.4, 0.95, 19.51], [-4.2, 0.92, 20.08], [-8.04, -1.78, 20.37], [-6.46, -4.06, 20.37], [-2.57, 3.87, 21.15], [-8.4, 0.02, 21.22], [-6.11, -2.17, 21.13], [-6.41, -5.96, 21.07], [-6.23, -0.28, 21.87], [-2.16, 2.05, 21.87], [-3.96, 4.84, 22.34], [-7.3, -2.87, 22.79], [-4.84, 2.0, 22.77], [-9.05, -0.2, 23.18], [-5.35, 0.14, 23.54], [-5.85, -3.87, 23.64], [-2.84, 1.79, 23.82], [-8.84, -2.11, 23.93], [-4.49, 3.64, 25.02], [-1.12, -1.31, 24.64], [-0.69, 1.03, 25.29], [-6.79, 4.9, 6.89], [-5.48, -5.59, 7.2], [-3.52, -0.21, 7.26], [-11.04, 0.1, 7.9], [-5.72, 3.66, 7.77], [-8.73, 1.66, 8.09], [-3.23, -2.08, 8.01], [-3.58, -4.06, 8.71], [-5.18, -1.75, 8.7], [-6.96, 0.98, 8.88], [-9.74, 0.93, 9.7], [-2.39, -1.76, 9.82], [-5.87, 3.55, 9.82], [-8.02, 3.84, 10.61], [-2.74, -0.02, 10.66], [-5.47, 5.47, 10.53], [-5.81, 1.67, 10.6], [-0.62, -0.27, 11.33], [-7.68, 2.05, 11.43], [-4.48, -2.86, 11.62], [-6.68, 4.78, 12.19], [-5.48, -5.59, 12.39], [-3.39, -0.26, 12.48], [-0.0, -0.0, 13.23], [-5.28, 3.82, 13.23], [-8.58, 1.66, 13.23], [-3.31, -2.16, 13.23], [-3.68, -4.08, 13.98], [-5.19, -1.77, 14.08], [-6.97, 0.96, 14.27], [-9.76, 0.96, 14.83], [-2.41, -1.77, 15.02], [-5.88, 3.56, 15.11], [-3.08, -3.82, 15.87], [-2.78, -0.0, 15.87], [-5.51, 5.48, 15.87], [-5.8, 1.66, 15.87], [-0.61, -0.26, 16.62], [-7.68, 2.05, 16.71], [-4.48, -2.86, 16.9], [-6.68, 4.78, 17.46], [-5.48, -5.59, 17.66], [-3.39, -0.26, 17.75], [-0.0, -0.0, 18.5], [-5.28, 3.82, 18.5], [-8.58, 1.66, 18.5], [-3.31, -2.16, 18.5], [-3.68, -4.08, 19.25], [-5.19, -1.77, 19.34], [-6.98, 0.94, 19.51], [-9.76, 0.95, 20.11], [-2.47, -1.75, 20.32], [-5.81, 3.58, 20.37], [-3.22, -3.79, 21.2], [-2.81, 0.03, 21.18], [-5.55, 5.51, 21.09], [-5.83, 1.67, 21.03], [-0.69, -0.26, 21.86], [-7.69, 2.02, 21.92], [-4.58, -2.84, 22.36], [-6.82, 4.68, 22.61], [-5.58, -5.65, 22.89], [-3.44, -0.26, 23.19], [-6.12, -7.53, 23.67], [-5.42, 3.71, 23.43], [-8.39, 1.75, 23.88], [-3.03, -2.1, 24.04], [-5.24, -4.19, 25.45], [-6.43, -1.5, 25.74], [-6.51, 0.93, 24.81], [-8.76, 0.33, 37.91], [-6.52, -1.25, 37.83], [-8.24, -2.02, 36.39], [-10.3, -0.56, 36.33], [-8.69, 0.29, 34.77], [-6.59, -1.2, 34.75], [-8.22, -2.02, 33.18], [-10.32, -0.54, 33.18], [-8.68, 0.29, 31.59], [-6.58, -1.2, 31.59], [-8.22, -2.02, 30.01], [-10.32, -0.54, 30.02], [-8.66, 0.28, 28.38], [-6.6, -1.18, 28.44], [-8.16, -2.08, 26.81], [-10.27, -0.56, 27.03], [-6.26, -3.49, 37.91], [-9.01, 2.57, 37.83], [-5.74, -5.84, 36.39], [-7.81, -4.38, 36.33], [-6.19, -3.53, 34.77], [-4.1, -5.02, 34.75], [-5.73, -5.84, 33.18], [-7.83, -4.36, 33.18], [-6.19, -3.53, 31.59], [-4.1, -5.02, 31.59], [-5.73, -5.85, 29.99], [-7.84, -4.36, 30.03], [-6.21, -3.57, 28.43], [-4.11, -5.0, 28.44], [-5.66, -5.84, 26.63], [-7.91, -4.3, 27.04], [-6.7, 2.87, 37.91], [-4.47, 1.3, 37.83], [-6.19, 0.53, 36.39], [-8.25, 1.99, 36.33], [-6.63, 2.83, 34.77], [-4.54, 1.35, 34.75], [-6.17, 0.53, 33.18], [-8.27, 2.01, 33.18], [-6.63, 2.83, 31.59], [-4.53, 1.34, 31.59], [-6.16, 0.52, 29.99], [-8.27, 2.01, 30.02], [-6.63, 2.85, 28.37], [-4.57, 1.36, 28.42], [-6.11, 0.5, 26.65], [-8.27, 2.02, 27.03], [-4.21, -0.95, 37.91], [-6.96, 5.12, 37.83], [-3.69, -3.29, 36.39], [-5.76, -1.83, 36.33], [-4.14, -0.99, 34.77], [-2.05, -2.47, 34.75], [-3.68, -3.29, 33.18], [-5.78, -1.81, 33.18], [-4.14, -0.99, 31.58], [-2.05, -2.47, 31.59], [-3.68, -3.29, 29.98], [-5.76, -1.81, 29.98], [-4.09, -0.99, 28.32], [-2.09, -2.42, 28.41], [-3.69, -3.45, 26.62], [-5.76, -1.83, 26.96], [-4.65, 5.42, 37.91], [-8.57, -3.8, 37.83], [-4.14, 3.08, 36.39], [-6.2, 4.54, 36.33], [-4.58, 5.38, 34.77], [-8.64, -3.74, 34.75], [-4.12, 3.07, 33.18], [-6.22, 4.56, 33.18], [-4.59, 5.38, 31.6], [-8.64, -3.75, 31.6], [-4.13, 3.06, 30.01], [-6.23, 4.56, 30.02], [-4.61, 5.37, 28.4], [-8.68, -3.72, 28.48], [-4.09, 3.09, 26.72], [-6.29, 4.6, 27.01], [-2.16, 1.6, 37.91], [-11.06, 0.02, 37.83], [-1.64, -0.74, 36.39], [-3.71, 0.72, 36.33], [-2.09, 1.56, 34.77], [-6.15, -7.56, 34.75], [-1.63, -0.75, 33.18], [-3.73, 0.73, 33.18], [-2.09, 1.55, 31.59], [-6.15, -7.57, 31.59], [-1.63, -0.74, 29.98], [-3.73, 0.72, 30.0], [-2.09, 1.56, 28.38], [-6.15, -7.55, 28.41], [-1.34, -0.77, 26.5], [-3.79, 0.79, 26.95]], "relaxed_positions_A": [[-7.38, -2.75, 6.89], [-4.9, 2.05, 7.2], [-9.09, -0.21, 7.26], [-5.47, 0.1, 7.9], [-6.3, -3.98, 7.77], [-3.16, 1.66, 8.09], [-8.8, -2.08, 8.01], [-2.99, 3.58, 8.71], [-4.6, 5.89, 8.7], [-1.39, 0.98, 8.88], [-4.17, 0.93, 9.7], [-7.96, -1.76, 9.82], [-6.45, -4.09, 9.82], [-8.61, -3.8, 10.61], [-8.31, -0.02, 10.66], [-6.05, -2.17, 10.53], [-6.39, -5.97, 10.6], [-6.19, -0.27, 11.33], [-2.11, 2.05, 11.43], [-3.89, 4.78, 11.62], [-7.26, -2.86, 12.19], [-4.9, 2.05, 12.39], [-8.96, -0.26, 12.48], [-5.57, -0.0, 13.23], [-5.86, -3.82, 13.23], [-3.02, 1.66, 13.23], [-8.88, -2.16, 13.23], [-3.1, 3.56, 13.98], [-4.61, 5.88, 14.08], [-1.4, 0.96, 14.27], [-4.19, 0.96, 14.83], [-7.98, -1.77, 15.02], [-6.47, -4.08, 15.11], [-2.49, 3.82, 15.87], [-8.35, -0.0, 15.87], [-6.09, -2.16, 15.87], [-6.38, -5.98, 15.87], [-6.17, -0.26, 16.62], [-2.12, 2.05, 16.71], [-3.9, 4.78, 16.9], [-7.26, -2.86, 17.46], [-4.9, 2.05, 17.66], [-8.96, -0.26, 17.75], [-5.57, -0.0, 18.5], [-5.86, -3.82, 18.5], [-3.02, 1.66, 18.5], [-8.88, -2.16, 18.5], [-3.1, 3.56, 19.25], [-4.61, 5.88, 19.34], [-1.39, 0.97, 19.49], [-4.2, 0.92, 20.06], [-8.04, -1.78, 20.35], [-6.46, -4.06, 20.36], [-2.58, 3.86, 21.17], [-8.42, 0.01, 21.23], [-6.12, -2.18, 21.14], [-6.42, -5.96, 21.08], [-6.24, -0.28, 21.84], [-2.17, 2.03, 21.86], [-3.96, 4.85, 22.33], [-7.31, -2.88, 22.8], [-4.83, 1.98, 22.75], [-9.05, -0.19, 23.18], [-5.34, 0.12, 23.52], [-5.84, -3.87, 23.67], [-2.83, 1.75, 23.84], [-8.85, -2.11, 23.93], [-4.53, 3.63, 25.0], [-1.11, -1.27, 24.62], [-0.68, 1.06, 25.3], [-6.79, 4.9, 6.89], [-5.48, -5.59, 7.2], [-3.52, -0.21, 7.26], [-11.04, 0.1, 7.9], [-5.72, 3.66, 7.77], [-8.73, 1.66, 8.09], [-3.23, -2.08, 8.01], [-3.58, -4.06, 8.71], [-5.18, -1.75, 8.7], [-6.96, 0.98, 8.88], [-9.74, 0.93, 9.7], [-2.39, -1.76, 9.82], [-5.87, 3.55, 9.82], [-8.02, 3.84, 10.61], [-2.74, -0.02, 10.66], [-5.47, 5.47, 10.53], [-5.81, 1.67, 10.6], [-0.62, -0.27, 11.33], [-7.68, 2.05, 11.43], [-4.48, -2.86, 11.62], [-6.68, 4.78, 12.19], [-5.48, -5.59, 12.39], [-3.39, -0.26, 12.48], [-0.0, -0.0, 13.23], [-5.28, 3.82, 13.23], [-8.58, 1.66, 13.23], [-3.31, -2.16, 13.23], [-3.68, -4.08, 13.98], [-5.19, -1.77, 14.08], [-6.97, 0.96, 14.27], [-9.76, 0.96, 14.83], [-2.41, -1.77, 15.02], [-5.88, 3.56, 15.11], [-3.08, -3.82, 15.87], [-2.78, -0.0, 15.87], [-5.51, 5.48, 15.87], [-5.8, 1.66, 15.87], [-0.61, -0.26, 16.62], [-7.68, 2.05, 16.71], [-4.48, -2.86, 16.9], [-6.68, 4.78, 17.46], [-5.48, -5.59, 17.66], [-3.39, -0.26, 17.75], [-0.0, -0.0, 18.5], [-5.28, 3.82, 18.5], [-8.58, 1.66, 18.5], [-3.31, -2.16, 18.5], [-3.68, -4.08, 19.25], [-5.19, -1.77, 19.34], [-6.98, 0.95, 19.48], [-9.76, 0.96, 20.1], [-2.46, -1.74, 20.3], [-5.82, 3.58, 20.36], [-3.24, -3.81, 21.22], [-2.83, 0.03, 21.18], [-5.56, 5.51, 21.09], [-5.84, 1.66, 21.02], [-0.68, -0.27, 21.85], [-7.69, 2.01, 21.93], [-4.59, -2.85, 22.35], [-6.81, 4.68, 22.59], [-5.58, -5.64, 22.88], [-3.44, -0.27, 23.16], [-6.11, -7.51, 23.67], [-5.41, 3.69, 23.39], [-8.35, 1.73, 23.9], [-2.98, -2.08, 24.04], [-5.23, -4.18, 25.48], [-6.4, -1.5, 25.72], [-6.51, 0.91, 24.77], [-8.74, 0.34, 37.91], [-6.5, -1.24, 37.82], [-8.22, -2.0, 36.39], [-10.28, -0.54, 36.32], [-8.67, 0.3, 34.76], [-6.57, -1.18, 34.75], [-8.21, -2.01, 33.17], [-10.3, -0.53, 33.17], [-8.68, 0.3, 31.58], [-6.57, -1.18, 31.58], [-8.19, -2.01, 30.0], [-10.31, -0.53, 30.03], [-8.65, 0.28, 28.39], [-6.59, -1.15, 28.42], [-8.15, -2.04, 26.82], [-10.25, -0.54, 27.04], [-6.25, -3.48, 37.91], [-8.99, 2.59, 37.82], [-5.73, -5.82, 36.39], [-7.79, -4.36, 36.32], [-6.18, -3.52, 34.76], [-4.08, -5.0, 34.75], [-5.71, -5.83, 33.17], [-7.81, -4.35, 33.17], [-6.19, -3.52, 31.58], [-4.08, -5.0, 31.58], [-5.71, -5.83, 29.98], [-7.82, -4.36, 30.02], [-6.21, -3.56, 28.39], [-4.1, -4.99, 28.46], [-5.65, -5.84, 26.65], [-7.93, -4.26, 27.0], [-6.69, 2.89, 37.91], [-4.45, 1.31, 37.82], [-6.17, 0.54, 36.39], [-8.23, 2.0, 36.32], [-6.62, 2.85, 34.76], [-4.52, 1.37, 34.75], [-6.16, 0.54, 33.17], [-8.25, 2.02, 33.17], [-6.63, 2.84, 31.58], [-4.52, 1.36, 31.58], [-6.14, 0.54, 29.99], [-8.26, 2.02, 30.04], [-6.62, 2.86, 28.38], [-4.57, 1.39, 28.4], [-6.15, 0.52, 26.66], [-8.25, 2.02, 27.05], [-4.2, -0.93, 37.91], [-6.94, 5.13, 37.82], [-3.68, -3.28, 36.39], [-5.74, -1.82, 36.32], [-4.12, -0.97, 34.76], [-2.03, -2.46, 34.75], [-3.66, -3.28, 33.17], [-5.76, -1.8, 33.17], [-4.14, -0.98, 31.57], [-2.04, -2.45, 31.58], [-3.65, -3.28, 29.97], [-5.75, -1.81, 29.97], [-4.1, -0.97, 28.3], [-2.08, -2.41, 28.4], [-3.64, -3.45, 26.63], [-5.76, -1.8, 26.92], [-4.64, 5.44, 37.91], [-8.55, -3.78, 37.82], [-4.12, 3.09, 36.39], [-6.18, 4.55, 36.32], [-4.57, 5.39, 34.76], [-8.62, -3.73, 34.75], [-4.1, 3.09, 33.17], [-6.2, 4.57, 33.17], [-4.58, 5.39, 31.58], [-8.62, -3.73, 31.59], [-4.1, 3.07, 30.0], [-6.22, 4.57, 30.03], [-4.61, 5.38, 28.4], [-8.68, -3.7, 28.47], [-4.09, 3.11, 26.7], [-6.28, 4.61, 26.99], [-2.14, 1.61, 37.91], [-11.04, 0.04, 37.82], [-1.63, -0.73, 36.39], [-3.69, 0.73, 36.32], [-2.07, 1.57, 34.76], [-6.13, -7.55, 34.75], [-1.61, -0.73, 33.17], [-3.71, 0.75, 33.17], [-2.09, 1.57, 31.58], [-6.13, -7.55, 31.58], [-1.61, -0.74, 29.97], [-3.71, 0.73, 30.0], [-2.09, 1.58, 28.37], [-6.16, -7.53, 28.43], [-1.32, -0.75, 26.52], [-3.77, 0.83, 26.93]], "largest_force_eV_per_A": 0.076}, "notes_on_the_results": {"warnings": ["The Fermi level has reached r²SCAN's own conduction band, whose carriers hold it back, so the barriers are less sure. The edges are read just behind the relaxed atoms.", "A negative barrier's size isn't reliable, since the edges were corrected after the charge had settled, and the k-mesh misses the band's extremum. It means that there is little or no barrier, and that the other is about the gap.", "The joined cell has rearranged, moving an atom of O in ZnSnO₃ by 1.8 Å, and another search could end elsewhere.", "The crystals have begun to react or mix, and the values include that. These atoms have lost at least half of their shortest bonds to their own crystal, and are bonded to the other: 3 O of ZnSnO₃ (from Sn to Nb) and 1 O of ZnSnO₃ (from Zn to B)."]}, "run_times": ["structure search with the learned potential PET-MAD and D3 (236 atoms): 901 s on 16 vCPUs (AMD EPYC).", "r²SCAN+rVV10 potentials and edges of a bulk crystal in our DFT code (10 atoms): 10 s on 16 vCPUs (AMD EPYC).", "HSE06 band edges of a bulk crystal in our DFT code (10 atoms): 19 s on 16 vCPUs (AMD EPYC).", "r²SCAN+rVV10 relaxation of a slab in our DFT code, 3 runs (96 to 236 atoms): 53 to 446 s each on 16 vCPUs (AMD EPYC, Intel Xeon).", "r²SCAN+rVV10 single point of a slab in our DFT code (236 atoms): 343 s on 60 vCPUs (AMD EPYC).", "r²SCAN+rVV10 single point of a slab in our DFT code, 2 runs (96 to 140 atoms): 39 to 179 s each on 16 vCPUs (AMD EPYC)."]}